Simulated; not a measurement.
{"formula": "Y2Pt4In3Sn", "space_group": "P-4m2", "property": "Bader charges", "method": {"name": "r²SCAN, with Bader's analysis of the density", "program": "our DFT code", "known_error": "In our tests on over 100 crystals, our DFT code's and VASP's mean charges of an element differed by 0.01 e in the median, and by about 0.3 e at most, in perchlorates, where our DFT code's match a calculation with all the electrons."}, "notes": ["Sites are numbered by element in the order of the structure's list, and are given only where an element's atoms differ by 0.05 e or more.", "A Bader charge is not an oxidation state: in a salt it's usually smaller, and in an alloy it also counts how the atoms share the space.", "Our own script averages the atoms' charges, and gives any maximum of the density on a bond between two like atoms of a non-metal or metalloid to those atoms.", "Electrons between the atoms, as in an electride, count as an atom's unless the density has a maximum there.", "The values leave out spin–orbit coupling."], "caution": "The crystal's structure or ground state is in some doubt; see the notes after the results.", "structure": {"cell": {"a": 4.23, "c": 11.953}, "sites": [["Y", "2g", 0, 0.5, 0.2623], ["Pt", "1a", 0, 0, 0], ["Pt", "1b", 0.5, 0.5, 0], ["Pt", "2g", 0, 0.5, 0.6474], ["In", "1c", 0.5, 0.5, 0.5], ["In", "2g", 0, 0.5, 0.8646], ["Sn", "1d", 0, 0, 0.5]], "relaxed_in": "r²SCAN", "starting_structure": "a guess, made by putting other elements into a known structure and scaling its cell"}, "values": {"mean_charges_e": {"Y": 1.82, "Pt": -1.3, "In": 0.42, "Sn": 0.29}, "charges_of_unlike_sites_e": {"Pt1": -0.87, "Pt2": -0.88, "Pt3": -1.72}, "mean_basin_volumes_Å3": {"Y": 16.9, "Pt": 25.8, "In": 18.9, "Sn": 20.4}}, "ground_state": {"method": "r²SCAN", "program": "our DFT code", "energy_above_hull_meV_per_atom": 176, "magnetic_order": "none"}, "notes_on_the_results": {"notes": ["The remaining notes are on the crystal's structure and ground state.", "The crystal's relaxation moved far from the starting structure."]}, "run_times": {"this_property": ["Our DFT code, r²SCAN single point with Bader charges (10 atoms, 432 k-points): 39 s on 4 vCPUs (AMD EPYC)."]}}